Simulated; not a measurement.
{"material": "I-42d CuAlSe₂(101) on R-3m YOF(0001)", "family": "junctions of semiconductors and insulators", "design": {"substrate": "YOF", "film": "CuAlSe2", "fit": 1}, "method": "One abrupt interface between two stoichiometric slabs in vacuum, at 0 K, with the film strained to the substrate. Indices are on the axes of each space group's standard setting. Each crystal was relaxed beforehand in r²SCAN+rVV10 in VASP. The learned potential PET-MAD ranked its faces and endings, and with D3 chose the arrangement, and but for magnetic metals and some other magnets set the film's thinning and inner displacements and each slab's far face, which DFT holds as they are. r²SCAN+rVV10 in our DFT code (PAW, 480 eV, dipole correction) relaxed up to 6 Å on each side of the interface, and the same atoms of each slab alone, for up to three pairs of endings. The values are those of the pair with the highest work of separation less the cost of its two cuts, which is the potential's less what the bare slabs gain in DFT. Band edges are those of the unstrained bulk crystals in HSE06, plus any spin–orbit shift from r²SCAN in VASP, lined up by the atoms' potentials in each slab's middle, and followed to the interface along any field there.", "check_against_measurements": {"summary": "The valence offsets were compared with published measurements on 103 pairs, whatever face was measured, and the conduction offsets on 40, many of them derived from measured gaps. They were 0.91 and 0.93 eV off (root mean square). Half of the valence offsets were within 0.38 eV, but 19 missed by over 1 eV, and the worst by 3.9 eV. Sorted afterwards, those with a face that is said to be made neutral by a partly filled plane, or with a warning of a field, did no better than predicting no change, and those with a gap of over 6 eV were about 1.2 eV off. The work and the dipole are unchecked. About a fifth of the library was added after this comparison: most of its magnets, ordered alloys and semimetals, every crystal of over 24 atoms, and those with Pr, Nd or a noble gas.", "properties": {"valence offset": {"bar": "missed, with a mean error in a change of 0.92 eV, against a bar of 0.35 and 1.76 for predicting no change", "least_change_taken_as_resolved": "0.95 eV"}, "conduction offset": {"bar": "missed, with a mean error in a change of 0.70 eV, against a bar of 0.35 and 1.42 for predicting no change", "least_change_taken_as_resolved": "0.95 eV"}}}, "known_limit": "Our DFT code often warns that a k-mesh, which is shifted off Γ, lacks the crystal's symmetry. For 107 bulk crystals with that warning, the HSE06 gaps were within 0.1 eV of VASP's. Its effect on the slabs is untested.", "warnings": ["Nothing tests how far the two crystals would react in time, or whether this interface could be grown. Other faces, endings or oxygen contents can give very different values."], "caution": "Some of these results are doubtful; see the notes after them.", "substrate": {"formula": "YOF", "space_group": "R-3m", "lattice_lengths_A": [3.786, 3.786, 18.832], "face": "(0001)", "cells_in_the_ending": 1, "outer_planes_before_relaxing": "F, Y at 1.0 Å, O at 1.6 Å", "on_the_relaxed_bare_face": "each element's outermost atom lies at a depth of 0.0 Å for F, 1.1 Å for Y and 1.6 Å for O", "hse06_gap_eV": 6.66, "r2scan_rvv10_gap_without_spin_orbit_coupling_eV": 5.47, "spin_orbit_coupling_included": true, "bare_ionisation_energy_eV": 7.53, "bare_electron_affinity_eV": 0.87}, "film": {"formula": "CuAlSe2", "space_group": "I-42d", "lattice_lengths_A": [5.575, 5.575, 11.013], "face": "(101)", "cells_in_the_ending": 1, "outer_planes_before_relaxing": "Se, Al at 0.6 Å, Se at 1.2 Å, Al at 1.9 Å", "on_the_relaxed_bare_face": "each element's outermost atom lies at a depth of 0.0 Å for Se, 1.2 Å for Al and 3.1 Å for Cu", "note": "The lattice lengths are the unstrained crystal's, and the bare levels the strained film's.", "hse06_gap_eV": 2.31, "r2scan_rvv10_gap_without_spin_orbit_coupling_eV": 1.52, "spin_orbit_coupling_included": true, "bare_ionisation_energy_eV": 5.96, "bare_electron_affinity_eV": 3.65}, "fit": "3 cells of CuAlSe₂(101) on 8 of YOF(0001), with [11-1] along [10-10], in 99.3 Å² and 264 atoms; the film is strained by −0.6% and −3.2% in the plane and +1.8% along its normal", "values": {"valence_offset_eV": 3.18, "conduction_offset_eV": -1.17, "work_of_separation_J_per_m2": 0.51, "shortest_distance_across_A": 1.73, "interface_dipole_eV": 1.61, "alignment": "straddling (type I), with the lower conduction edge in CuAlSe₂ and the higher valence edge in CuAlSe₂"}, "standard_errors": {}, "definitions": {"valence_offset_eV": "The film's valence edge less the substrate's.", "conduction_offset_eV": "The film's conduction edge less the substrate's.", "work_of_separation_J_per_m2": "The energy to part the interface into two relaxed slabs, with the film still strained.", "shortest_distance_across_A": "The shortest distance between an atom of the substrate and one of the film.", "interface_dipole_eV": "How far joining raises the film's levels against the substrate's, from where a common vacuum level puts them."}, "search": ["the learned potential PET-MAD, with D3's dispersion, relaxed 32 placings of 2 pairs of endings, and has a work of separation of 0.60 J/m² for this one", "YOF ends, before relaxing and in one cell of its face, in F, Y at 1.0 Å, O at 1.6 Å", "CuAlSe₂ ends, before relaxing and in one cell of its face, in Se, Al at 0.6 Å, Se at 1.2 Å, Al at 1.9 Å"], "other_endings": ["in the same DFT with CuAlSe₂ ending in Cu, Se at 0.6 Å, Cu at 1.2 Å, Se at 1.9 Å, which ranks 0.28 J/m² behind: valence offset +1.76 eV, conduction offset −2.59 eV, dipole +0.04 eV and work of separation 0.21 J/m², with a bare ionisation energy of 5.81 eV for CuAlSe₂ and Cu–F nearest across (its joined cell's furthest atom, of Cu, moved 1.09 Å)"], "bonding": "shortest distance across 1.73 Å (Al–F, the film's atom first); contacts within 1.17 times their covalent radii and 0.7 Å of both atoms' shortest: Al–F 2.0 per nm² at 1.73–1.77 Å, Se–Y 3.0 per nm² at 2.98–3.46 Å", "structure": {"cell_A": [[0.0, 6.558, 0.0], [-15.144, 0.0, 0.0], [0.0, 0.0, 57.6]], "symbols": "F Y O O Y F F Y O O Y F F Y O O Y F F Y O O Y F F Y O O Y F F Y O O Y F F Y O O Y F F Y O O Y F F Y O O Y F F Y O O Y F F Y O O Y F F Y O O Y F F Y O O Y F F Y O O Y F F Y O O Y F F Y O O Y F F Y O O Y F F Y O O Y F F Y O O Y F F Y O O Y F F Y O O Y F F Y O O Y F F Y O O Y F F Y O O Y F Cu Se Cu Se Al Se Al Se Cu Se Cu Se Al Se Al Se Cu Se Cu Se Al Se Al Se Cu Se Cu Se Al Se Al Se Cu Se Cu Se Al Se Al Se Cu Se Cu Se Al Se Al Se Cu Se Cu Se Al Se Al Se Cu Se Cu Se Al Se Al Se Cu Se Cu Se Al Se Al Se Cu Se Cu Se Al Se Al Se Cu Se Cu Se Al Se Al Se Cu Se Cu Se Al Se Al Se Cu Se Cu Se Al Se Al Se Cu Se Cu Se Al Se Al Se Cu Se Cu Se Al Se Al Se", "substrate_atoms": 144, "positions_from_the_learned_potential_A": [[-9.46, 1.1, 6.93], [-11.36, 2.19, 7.99], [-11.36, 0.0, 8.56], [-11.36, 2.19, 10.25], [-13.25, 3.28, 10.81], [-9.47, 1.09, 11.87], [-9.47, 3.28, 13.23], [-9.47, 1.09, 14.27], [-11.36, 2.19, 14.83], [-9.47, 1.09, 16.55], [-11.36, 2.19, 17.1], [-11.36, 0.0, 18.15], [-11.36, 2.18, 19.53], [-13.27, 3.29, 20.57], [-9.44, 1.05, 21.12], [-9.5, 3.22, 22.75], [-9.45, 1.05, 23.38], [-11.34, 2.22, 24.42], [-11.36, 4.38, 6.93], [-13.25, 5.46, 7.99], [-13.25, 3.28, 8.56], [-13.25, 5.47, 10.25], [-0.0, 0.0, 10.81], [-11.36, 4.37, 11.87], [-11.36, 6.56, 13.23], [-11.36, 4.37, 14.27], [-13.25, 5.46, 14.83], [-11.36, 4.37, 16.55], [-13.25, 5.46, 17.1], [-13.25, 3.28, 18.15], [-13.25, 5.47, 19.53], [-0.0, 0.04, 20.56], [-11.41, 4.34, 21.14], [-11.32, 6.54, 22.78], [-11.37, 4.34, 23.35], [-13.15, 5.51, 24.4], [-5.68, 1.1, 6.93], [-7.57, 2.19, 7.99], [-7.57, 0.0, 8.56], [-7.57, 2.19, 10.25], [-9.47, 3.28, 10.81], [-5.68, 1.09, 11.87], [-5.68, 3.28, 13.23], [-5.68, 1.09, 14.27], [-7.57, 2.19, 14.83], [-5.68, 1.09, 16.55], [-7.57, 2.19, 17.1], [-7.57, 0.0, 18.15], [-7.56, 2.19, 19.53], [-9.48, 3.24, 20.53], [-5.69, 1.18, 21.17], [-5.69, 3.43, 22.91], [-5.74, 1.22, 23.44], [-7.69, 2.19, 24.37], [-7.57, 4.38, 6.93], [-9.46, 5.46, 7.99], [-9.46, 3.28, 8.56], [-9.46, 5.47, 10.25], [-11.36, 0.0, 10.81], [-7.57, 4.37, 11.87], [-7.57, 6.56, 13.23], [-7.57, 4.37, 14.27], [-9.47, 5.46, 14.83], [-7.57, 4.37, 16.55], [-9.47, 5.46, 17.1], [-9.47, 3.28, 18.15], [-9.48, 5.44, 19.54], [-11.34, 6.54, 20.53], [-7.59, 4.36, 21.11], [-7.51, 6.52, 22.86], [-7.68, 4.33, 23.34], [-9.47, 5.33, 24.3], [-1.89, 1.1, 6.93], [-3.79, 2.19, 7.99], [-3.78, 0.0, 8.56], [-3.79, 2.19, 10.25], [-5.68, 3.28, 10.81], [-1.89, 1.09, 11.87], [-1.89, 3.28, 13.23], [-1.89, 1.09, 14.27], [-3.79, 2.19, 14.83], [-1.89, 1.09, 16.55], [-3.79, 2.19, 17.1], [-3.79, 0.0, 18.15], [-3.79, 2.19, 19.54], [-5.68, 3.3, 20.57], [-1.95, 1.06, 21.14], [-1.72, 3.23, 22.87], [-2.01, 1.04, 23.37], [-3.72, 2.21, 24.25], [-3.78, 4.38, 6.93], [-5.68, 5.46, 7.99], [-5.68, 3.28, 8.56], [-5.68, 5.47, 10.25], [-7.57, 0.0, 10.81], [-3.79, 4.37, 11.87], [-3.79, 6.56, 13.23], [-3.79, 4.37, 14.27], [-5.68, 5.46, 14.83], [-3.79, 4.37, 16.55], [-5.68, 5.46, 17.1], [-5.68, 3.28, 18.15], [-5.66, 5.48, 19.57], [-7.56, 0.0, 20.58], [-3.72, 4.34, 21.16], [-3.97, 6.48, 22.9], [-3.66, 4.31, 23.35], [-6.25, 5.97, 25.37], [-13.25, 1.1, 6.93], [-15.14, 2.19, 7.99], [-15.14, 0.0, 8.56], [-15.14, 2.19, 10.25], [-1.89, 3.28, 10.81], [-13.25, 1.09, 11.87], [-13.25, 3.28, 13.23], [-13.25, 1.09, 14.27], [-15.14, 2.19, 14.83], [-13.25, 1.09, 16.55], [-15.14, 2.19, 17.1], [-15.14, 0.0, 18.15], [-0.01, 2.2, 19.57], [-1.85, 3.29, 20.57], [-13.22, 1.1, 21.12], [-13.36, 3.23, 22.91], [-13.11, 1.06, 23.37], [-1.35, 1.42, 25.59], [-15.14, 4.38, 6.93], [-1.89, 5.46, 7.99], [-1.89, 3.28, 8.56], [-1.89, 5.47, 10.25], [-3.79, 0.0, 10.81], [-15.14, 4.37, 11.87], [-0.0, 6.56, 13.23], [-15.14, 4.37, 14.27], [-1.89, 5.46, 14.83], [-0.0, 4.37, 16.55], [-1.89, 5.46, 17.1], [-1.89, 3.28, 18.15], [-1.9, 5.47, 19.54], [-3.83, 0.01, 20.58], [-15.13, 4.46, 21.15], [-15.12, 0.17, 22.91], [-15.1, 4.54, 23.41], [-1.95, 5.49, 24.28], [-7.24, 3.51, 49.89], [-6.26, 5.36, 50.67], [-8.1, 5.86, 49.33], [-8.21, 1.71, 48.97], [-5.23, 5.12, 48.56], [-4.64, 0.75, 47.75], [-6.66, 1.9, 47.15], [-6.14, 4.12, 46.54], [-8.19, 5.17, 45.89], [-7.67, 0.86, 45.25], [-9.73, 1.92, 44.64], [-4.15, 6.34, 43.97], [-6.19, 0.85, 43.37], [-10.74, 0.89, 42.72], [-7.72, 4.14, 42.09], [-7.18, 6.36, 41.47], [-9.24, 0.85, 40.84], [-3.65, 5.27, 40.18], [-5.71, 6.33, 39.57], [-10.23, 6.38, 38.9], [-7.22, 3.08, 38.31], [-6.72, 5.3, 37.65], [-8.75, 6.37, 37.02], [-8.21, 2.04, 36.4], [-5.23, 5.27, 35.78], [-4.68, 0.94, 35.12], [-6.74, 2.01, 34.51], [-6.21, 4.24, 33.84], [-8.25, 5.31, 33.24], [-7.75, 0.97, 32.59], [-9.78, 2.05, 31.96], [-4.22, 6.46, 31.35], [-6.25, 1.0, 30.68], [-10.79, 1.07, 30.08], [-7.95, 4.27, 29.35], [-7.3, 6.5, 28.8], [-9.25, 1.2, 28.21], [-3.72, 5.42, 27.35], [-5.76, 0.02, 26.94], [-10.56, 0.17, 26.58], [-12.29, 1.33, 49.89], [-11.31, 3.18, 50.67], [-13.15, 3.67, 49.33], [-13.26, 6.08, 48.97], [-10.28, 2.93, 48.56], [-9.69, 5.13, 47.75], [-11.71, 6.27, 47.15], [-11.19, 1.94, 46.54], [-13.24, 2.98, 45.89], [-12.72, 5.23, 45.25], [-14.78, 6.29, 44.64], [-9.2, 4.15, 43.97], [-11.23, 5.22, 43.37], [-0.64, 5.26, 42.72], [-12.77, 1.96, 42.09], [-12.23, 4.18, 41.47], [-14.29, 5.22, 40.84], [-8.7, 3.08, 40.18], [-10.76, 4.15, 39.57], [-0.13, 4.19, 38.9], [-12.26, 0.89, 38.31], [-11.76, 3.12, 37.65], [-13.8, 4.19, 37.02], [-13.26, 6.41, 36.4], [-10.27, 3.08, 35.78], [-9.73, 5.31, 35.12], [-11.79, 6.38, 34.51], [-11.26, 2.05, 33.84], [-13.29, 3.12, 33.24], [-12.79, 5.35, 32.59], [-14.83, 6.42, 31.96], [-9.27, 4.27, 31.36], [-11.29, 5.35, 30.62], [-0.71, 5.42, 30.05], [-12.96, 1.88, 29.39], [-12.45, 4.19, 28.9], [-14.38, 5.42, 28.14], [-8.74, 3.33, 27.31], [-10.52, 4.75, 27.73], [-0.31, 4.3, 26.42], [-2.19, 5.7, 49.89], [-1.21, 0.99, 50.67], [-3.05, 1.49, 49.33], [-3.17, 3.89, 48.97], [-0.18, 0.74, 48.56], [-14.74, 2.94, 47.75], [-1.62, 4.09, 47.15], [-1.09, 6.31, 46.54], [-3.14, 0.8, 45.89], [-2.62, 3.04, 45.25], [-4.68, 4.1, 44.64], [-14.24, 1.96, 43.97], [-1.14, 3.04, 43.37], [-5.69, 3.07, 42.72], [-2.67, 6.33, 42.09], [-2.14, 1.99, 41.47], [-4.2, 3.04, 40.84], [-13.75, 0.9, 40.18], [-0.66, 1.96, 39.57], [-5.18, 2.01, 38.9], [-2.17, 5.27, 38.31], [-1.67, 0.93, 37.65], [-3.7, 2.0, 37.02], [-3.17, 4.22, 36.4], [-0.18, 0.9, 35.78], [-14.78, 3.13, 35.12], [-1.69, 4.19, 34.51], [-1.16, 6.42, 33.84], [-3.2, 0.94, 33.24], [-2.7, 3.16, 32.59], [-4.73, 4.23, 31.96], [-14.33, 2.09, 31.35], [-1.23, 3.17, 30.67], [-5.78, 3.27, 30.07], [-2.85, 6.35, 29.36], [-2.31, 2.08, 28.84], [-4.29, 3.26, 28.16], [-13.82, 1.01, 27.35], [-0.75, 2.1, 27.05], [-5.6, 2.3, 26.5]], "relaxed_positions_A": [[-9.46, 1.1, 6.93], [-11.36, 2.19, 7.99], [-11.36, 0.0, 8.56], [-11.36, 2.19, 10.25], [-13.25, 3.28, 10.81], [-9.47, 1.09, 11.87], [-9.47, 3.28, 13.23], [-9.47, 1.09, 14.27], [-11.36, 2.19, 14.83], [-9.47, 1.09, 16.55], [-11.36, 2.19, 17.1], [-11.36, 0.0, 18.15], [-11.35, 2.18, 19.5], [-13.27, 3.29, 20.57], [-9.44, 1.06, 21.1], [-9.5, 3.23, 22.73], [-9.45, 1.06, 23.37], [-11.34, 2.23, 24.35], [-11.36, 4.38, 6.93], [-13.25, 5.46, 7.99], [-13.25, 3.28, 8.56], [-13.25, 5.47, 10.25], [-0.0, 0.0, 10.81], [-11.36, 4.37, 11.87], [-11.36, 6.56, 13.23], [-11.36, 4.37, 14.27], [-13.25, 5.46, 14.83], [-11.36, 4.37, 16.55], [-13.25, 5.46, 17.1], [-13.25, 3.28, 18.15], [-13.25, 5.48, 19.49], [0.01, 0.05, 20.56], [-11.4, 4.35, 21.12], [-11.32, 6.55, 22.75], [-11.36, 4.34, 23.35], [-13.16, 5.51, 24.32], [-5.68, 1.1, 6.93], [-7.57, 2.19, 7.99], [-7.57, 0.0, 8.56], [-7.57, 2.19, 10.25], [-9.47, 3.28, 10.81], [-5.68, 1.09, 11.87], [-5.68, 3.28, 13.23], [-5.68, 1.09, 14.27], [-7.57, 2.19, 14.83], [-5.68, 1.09, 16.55], [-7.57, 2.19, 17.1], [-7.57, 0.0, 18.15], [-7.56, 2.19, 19.5], [-9.47, 3.25, 20.52], [-5.69, 1.18, 21.14], [-5.68, 3.44, 22.87], [-5.73, 1.22, 23.43], [-7.68, 2.19, 24.29], [-7.57, 4.38, 6.93], [-9.46, 5.46, 7.99], [-9.46, 3.28, 8.56], [-9.46, 5.47, 10.25], [-11.36, 0.0, 10.81], [-7.57, 4.37, 11.87], [-7.57, 6.56, 13.23], [-7.57, 4.37, 14.27], [-9.47, 5.46, 14.83], [-7.57, 4.37, 16.55], [-9.47, 5.46, 17.1], [-9.47, 3.28, 18.15], [-9.47, 5.45, 19.5], [-11.34, 6.54, 20.52], [-7.59, 4.36, 21.09], [-7.5, 6.53, 22.81], [-7.67, 4.34, 23.34], [-9.46, 5.36, 24.22], [-1.89, 1.1, 6.93], [-3.79, 2.19, 7.99], [-3.78, 0.0, 8.56], [-3.79, 2.19, 10.25], [-5.68, 3.28, 10.81], [-1.89, 1.09, 11.87], [-1.89, 3.28, 13.23], [-1.89, 1.09, 14.27], [-3.79, 2.19, 14.83], [-1.89, 1.09, 16.55], [-3.79, 2.19, 17.1], [-3.79, 0.0, 18.15], [-3.79, 2.19, 19.51], [-5.67, 3.31, 20.57], [-1.95, 1.06, 21.12], [-1.7, 3.23, 22.84], [-2.01, 1.04, 23.36], [-3.72, 2.22, 24.15], [-3.78, 4.38, 6.93], [-5.68, 5.46, 7.99], [-5.68, 3.28, 8.56], [-5.68, 5.47, 10.25], [-7.57, 0.0, 10.81], [-3.79, 4.37, 11.87], [-3.79, 6.56, 13.23], [-3.79, 4.37, 14.27], [-5.68, 5.46, 14.83], [-3.79, 4.37, 16.55], [-5.68, 5.46, 17.1], [-5.68, 3.28, 18.15], [-5.66, 5.48, 19.54], [-7.56, 0.01, 20.57], [-3.71, 4.34, 21.14], [-3.97, 6.49, 22.87], [-3.65, 4.31, 23.34], [-6.3, 5.91, 25.29], [-13.25, 1.1, 6.93], [-15.14, 2.19, 7.99], [-15.14, 0.0, 8.56], [-15.14, 2.19, 10.25], [-1.89, 3.28, 10.81], [-13.25, 1.09, 11.87], [-13.25, 3.28, 13.23], [-13.25, 1.09, 14.27], [-15.14, 2.19, 14.83], [-13.25, 1.09, 16.55], [-15.14, 2.19, 17.1], [-15.14, 0.0, 18.15], [-0.0, 2.21, 19.54], [-1.84, 3.29, 20.57], [-13.21, 1.1, 21.1], [-13.35, 3.24, 22.87], [-13.11, 1.07, 23.36], [-1.41, 1.37, 25.55], [-15.14, 4.38, 6.93], [-1.89, 5.46, 7.99], [-1.89, 3.28, 8.56], [-1.89, 5.47, 10.25], [-3.79, 0.0, 10.81], [-15.14, 4.37, 11.87], [0.0, 6.56, 13.23], [-15.14, 4.37, 14.27], [-1.89, 5.46, 14.83], [0.0, 4.37, 16.55], [-1.89, 5.46, 17.1], [-1.89, 3.28, 18.15], [-1.9, 5.47, 19.51], [-3.83, 0.01, 20.57], [-15.12, 4.47, 21.12], [-15.11, 0.18, 22.87], [-15.09, 4.55, 23.39], [-1.93, 5.5, 24.19], [-7.27, 3.47, 49.84], [-6.29, 5.32, 50.61], [-8.13, 5.81, 49.27], [-8.25, 1.67, 48.91], [-5.26, 5.07, 48.5], [-4.67, 0.71, 47.69], [-6.7, 1.86, 47.09], [-6.17, 4.08, 46.48], [-8.22, 5.13, 45.84], [-7.7, 0.81, 45.19], [-9.76, 1.88, 44.58], [-4.18, 6.29, 43.91], [-6.22, 0.81, 43.31], [-10.77, 0.84, 42.66], [-7.75, 4.1, 42.03], [-7.22, 6.32, 41.41], [-9.28, 0.81, 40.78], [-3.68, 5.23, 40.13], [-5.74, 6.29, 39.52], [-10.26, 6.34, 38.85], [-7.25, 3.04, 38.25], [-6.75, 5.26, 37.6], [-8.78, 6.33, 36.96], [-8.25, 1.99, 36.34], [-5.26, 5.23, 35.72], [-4.71, 0.9, 35.06], [-6.77, 1.96, 34.45], [-6.24, 4.19, 33.78], [-8.28, 5.27, 33.18], [-7.78, 0.93, 32.53], [-9.81, 2.0, 31.9], [-4.24, 6.42, 31.27], [-6.27, 0.97, 30.64], [-10.8, 1.01, 30.01], [-7.96, 4.26, 29.3], [-7.33, 6.49, 28.74], [-9.28, 1.2, 28.14], [-3.75, 5.36, 27.25], [-5.8, -0.07, 26.88], [-10.57, 0.14, 26.51], [-12.32, 1.29, 49.84], [-11.34, 3.14, 50.61], [-13.18, 3.63, 49.27], [-13.29, 6.04, 48.91], [-10.31, 2.89, 48.5], [-9.72, 5.08, 47.69], [-11.74, 6.23, 47.09], [-11.22, 1.89, 46.48], [-13.27, 2.94, 45.84], [-12.75, 5.18, 45.19], [-14.81, 6.25, 44.58], [-9.23, 4.11, 43.91], [-11.27, 5.18, 43.31], [-0.67, 5.22, 42.66], [-12.8, 1.92, 42.03], [-12.26, 4.13, 41.41], [-14.32, 5.18, 40.78], [-8.73, 3.04, 40.13], [-10.79, 4.11, 39.52], [-0.16, 4.15, 38.85], [-12.3, 0.85, 38.25], [-11.8, 3.07, 37.6], [-13.83, 4.15, 36.96], [-13.29, 6.36, 36.34], [-10.31, 3.04, 35.72], [-9.76, 5.27, 35.06], [-11.82, 6.34, 34.45], [-11.29, 2.01, 33.78], [-13.33, 3.08, 33.18], [-12.83, 5.3, 32.53], [-14.86, 6.37, 31.9], [-9.31, 4.24, 31.29], [-11.35, 5.29, 30.55], [-0.74, 5.37, 29.98], [-12.97, 1.83, 29.35], [-12.47, 4.13, 28.82], [-14.4, 5.38, 28.1], [-8.76, 3.32, 27.24], [-10.49, 4.78, 27.8], [-0.28, 4.22, 26.33], [-2.22, 5.66, 49.84], [-1.24, 0.95, 50.61], [-3.08, 1.44, 49.27], [-3.2, 3.85, 48.91], [-0.21, 0.7, 48.5], [-14.77, 2.9, 47.69], [-1.65, 4.04, 47.09], [-1.12, 6.26, 46.48], [-3.17, 0.75, 45.84], [-2.65, 3.0, 45.19], [-4.71, 4.06, 44.58], [-14.28, 1.92, 43.91], [-1.17, 2.99, 43.31], [-5.72, 3.03, 42.66], [-2.7, 6.29, 42.03], [-2.17, 1.95, 41.41], [-4.23, 3.0, 40.78], [-13.78, 0.86, 40.13], [-0.69, 1.92, 39.52], [-5.21, 1.96, 38.85], [-2.2, 5.22, 38.25], [-1.7, 0.89, 37.6], [-3.73, 1.96, 36.96], [-3.2, 4.18, 36.34], [-0.21, 0.85, 35.72], [-14.81, 3.09, 35.06], [-1.72, 4.15, 34.45], [-1.19, 6.38, 33.78], [-3.23, 0.9, 33.18], [-2.73, 3.12, 32.53], [-4.76, 4.19, 31.9], [-14.35, 2.04, 31.28], [-1.25, 3.13, 30.64], [-5.82, 3.23, 29.99], [-2.87, 6.31, 29.28], [-2.34, 2.04, 28.8], [-4.32, 3.21, 28.11], [-13.85, 0.97, 27.3], [-0.79, 2.05, 27.02], [-5.58, 2.21, 26.42]], "largest_force_eV_per_A": 0.074}, "notes_on_the_results": {"warnings": ["The joined cell has rearranged, moving an atom of F in YOF by 2.0 Å, and another search could end elsewhere.", "The crystals have begun to react or mix, and the values include that. These atoms have lost at least half of their shortest bonds to their own crystal, and are bonded to the other: 1 F of YOF (from Y to Al)."]}, "run_times": ["structure search with the learned potential PET-MAD and D3 (264 atoms): 854 s on 16 vCPUs (AMD EPYC).", "r²SCAN+rVV10 potentials and edges of a bulk crystal in our DFT code, 2 runs (6 to 8 atoms): 7 to 11 s each on 16 vCPUs (AMD EPYC).", "HSE06 band edges of a bulk crystal in our DFT code, 2 runs (6 to 8 atoms): 9 to 10 s each on 16 vCPUs (AMD EPYC).", "r²SCAN+rVV10 relaxation of a slab in our DFT code, 2 runs (264 atoms): 1,971 to 2,220 s each on 60 vCPUs (Intel Xeon).", "r²SCAN+rVV10 single point of a slab in our DFT code, 2 runs (264 atoms): 483 to 506 s each on 60 vCPUs (Intel Xeon).", "r²SCAN+rVV10 relaxation of a slab in our DFT code, 3 runs (120 to 144 atoms): 204 to 328 s each on 16 vCPUs (AMD EPYC, Intel Xeon).", "r²SCAN+rVV10 single point of a slab in our DFT code, 3 runs (120 to 144 atoms): 69 to 142 s each on 16 vCPUs (AMD EPYC, Intel Xeon)."]}